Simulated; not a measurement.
{"material": "Pm-3m SrHg(100) on I4/mmm Pr₂O₂Te(102)", "family": "metals on semiconductors and insulators", "design": {"substrate": "Pr2O2Te", "film": "SrHg", "fit": 1}, "method": "One abrupt interface between two stoichiometric slabs in vacuum, at 0 K, with the film strained to the substrate. Indices are on the axes of each space group's standard setting. Each crystal was relaxed beforehand in r²SCAN+rVV10 in VASP. The learned potential PET-MAD ranked its faces and endings, and with D3 chose the arrangement, and but for magnetic metals and some other magnets set the film's thinning and inner displacements and each slab's far face, which DFT holds as they are. r²SCAN+rVV10 in our DFT code (PAW, 480 eV, dipole correction) relaxed up to 6 Å on each side of the interface, and the same atoms of each slab alone, for up to three pairs of endings. The values are those of the pair with the highest work of separation less the cost of its two cuts, which is the potential's less what the bare slabs gain in DFT. Band edges are those of the unstrained bulk crystals in HSE06, plus any spin–orbit shift from r²SCAN in VASP, lined up by the atoms' potentials in each slab's middle, and followed to the interface along any field there.", "check_against_measurements": {"summary": "The barriers were compared with published measurements on 249 pairs, whatever face was measured and with a pair's two barriers related by its measured gap, and were 0.45 eV off for electrons and 0.53 for holes (root mean square), with the largest misses on wide gaps. Their differences between two substrates under one metal beat predicting none, though for electrons only narrowly without the gaps of over 5 eV, but those between two metals on one substrate didn't: they were 0.44 eV off against 0.38, though 70% of those measured at 0.2 eV or more had the right sign. The works were compared with those of 62 pairs, mostly from liquid drops on ceramics or glass and then raised by 28% (the median by which the solid metals' calculated surface energies exceed their liquids' measured surface tensions), and were 0.76 J/m² too high on average, most of all on nitrides, SiC and diamond, and their differences were worse than predicting none (1.04 against 0.54 J/m²). The dipole is unchecked. Where two metals' barriers were calculated to differ by 0.65 eV or more, the measured difference was typically a third of that, so a ranking of metals is the calculation's, and may not hold in real contacts. The 25 electron barriers that were calculated at 0.6 eV or less, with 1.5 eV or more for holes, were 0.5 eV too low on average. About a fifth of the library was added after this comparison: most of its magnets, ordered alloys and semimetals, every crystal of over 24 atoms, and those with Pr, Nd or a noble gas. Eleven electron barriers with those metals, seven of them Cr's, were then 0.77 eV off, or 0.43 without Cr on BN, which was 2.2 eV too low. Three more were stopped unfinished.", "properties": {"electron barrier": {"bar": "missed, with an error in a change of substrate of 0.63 eV, against a bar of 0.40 and 1.31 for predicting no change", "least_change_taken_as_resolved": "0.65 eV"}, "hole barrier": {"bar": "missed, with an error in a change of substrate of 0.80 eV, against a bar of 0.40 and 1.71 for predicting no change", "least_change_taken_as_resolved": "0.8 eV"}}, "failed": {"a barrier's change between two metals on one substrate": "an error of 0.44 eV, against a bar of 0.40 and 0.38 for predicting no change", "work of separation": "an error in a change of 1.04 J/m², against a bar of 0.45 and 0.54 for predicting no change"}}, "known_limit": "Against measurements of liquid metals on crystals with a gap, this method's works of separation did worse than predicting no change. They are those of ideal, clean faces, and can be many times the measured ones, above all on diamond, SiC and nitrides.", "warnings": ["The 4f electrons of Pr are held in the core, as for a trivalent atom, by pslibrary's PAW files with an added f projector that was set by agreement with VASP.", "In real Pr₂O₂Te, 4f levels can lie inside this gap, which may then be narrower, and neither code has them.", "Nothing tests how far the two crystals would react in time, or whether this interface could be grown. Other faces, endings or oxygen contents can give very different values."], "caution": "Some of these results are doubtful; see the notes after them.", "substrate": {"formula": "Pr2O2Te", "space_group": "I4/mmm", "lattice_lengths_A": [4.078, 4.078, 12.969], "face": "(102)", "cells_in_the_ending": 1, "outer_planes_before_relaxing": "Pr, O₂Te at 0.6 Å, Pr at 1.3 Å, Pr at 1.7 Å", "on_the_relaxed_bare_face": "each element's outermost atom lies at a depth of 0.0 Å for Pr, 0.3 Å for O and 0.5 Å for Te", "hse06_gap_eV": 2.25, "r2scan_rvv10_gap_without_spin_orbit_coupling_eV": 2.06, "spin_orbit_coupling_included": true, "bare_ionisation_energy_eV": 3.84, "bare_electron_affinity_eV": 1.6}, "film": {"formula": "SrHg", "space_group": "Pm-3m", "lattice_lengths_A": [3.949, 3.949, 3.949], "face": "(100)", "cells_in_the_ending": 1, "outer_planes_before_relaxing": "Hg, Sr at 2.0 Å", "on_the_relaxed_bare_face": "each element's outermost atom lies at a depth of 0.0 Å for Hg and 1.9 Å for Sr", "note": "The lattice lengths are the unstrained crystal's, and the bare levels the strained film's.", "bare_work_function_eV": 3.9}, "fit": "4 cells of SrHg(100) on 1 of Pr₂O₂Te(102), with [010] along [010], in 62.5 Å² and 79 atoms; the film is strained by +3.3% and −3.0% in the plane and +0.0% along its normal", "values": {"electron_barrier_eV": 1.04, "hole_barrier_eV": 1.21, "work_of_separation_J_per_m2": 0.7, "shortest_distance_across_A": 2.66, "interface_dipole_eV": 1.27}, "standard_errors": {"work_of_separation_J_per_m2": 0.01, "electron_barrier_eV": 0.4, "hole_barrier_eV": 0.4, "interface_dipole_eV": 0.05, "shortest_distance_across_A": 0.12}, "definitions": {"electron_barrier_eV": "The substrate's conduction edge less the Fermi level.", "hole_barrier_eV": "The Fermi level less the substrate's valence edge.", "work_of_separation_J_per_m2": "The energy to part the interface into two relaxed slabs, with the film still strained.", "shortest_distance_across_A": "The shortest distance between an atom of the substrate and one of the film.", "interface_dipole_eV": "How far joining raises the film's levels against the substrate's, from where a common vacuum level puts them.", "standard_errors": "Rough allowances for tied endings, a field in a slab, charge in r²SCAN's bands or a semimetal's gap on the k-mesh. They aren't statistical, and leave out the method's own error."}, "search": ["the learned potential PET-MAD, with D3's dispersion, relaxed 32 placings of 2 pairs of endings, and has a work of separation of 0.57 J/m² for this one", "Pr₂O₂Te ends, before relaxing and in one cell of its face, in Pr, O₂Te at 0.6 Å, Pr at 1.3 Å, Pr at 1.7 Å", "SrHg ends, before relaxing and in one cell of its face, in Hg, Sr at 2.0 Å", "the potential has no spin, and was given La in place of Pr"], "other_endings": ["in the same DFT with SrHg ending in Sr, Hg at 2.0 Å, which ranks 0.00 J/m² behind: electron barrier 0.24 eV, hole barrier 2.01 eV, dipole +1.17 eV and work of separation 0.68 J/m², with a bare work function of 3.00 eV for SrHg and Sr–O nearest across (its joined cell's furthest atom, of Sr, moved 1.45 Å; less sure, for a rearranged joined cell)", "another pair of endings ties with the first, in this ranking or in the potential's alone, so its values could have come first"], "bonding": "shortest distance across 2.66 Å (Hg–O, the film's atom first); contacts within 1.17 times their covalent radii and 0.7 Å of both atoms' shortest: Hg–Pr 4.8 per nm² at 3.33–3.45 Å", "structure": {"cell_A": [[4.078, 0.0, 0.0], [0.0, 15.321, 0.0], [0.0, 0.0, 43.2]], "symbols": "Pr O O Te Pr Pr O O Te Pr Pr O O Te Pr Pr O O Te Pr Pr O O Te Pr Pr O O Te Pr Pr O O Te Pr Pr O O Te Pr Pr O O Te Pr Pr O O Te Pr Pr O O Te Pr Sr Hg Sr Hg Sr Hg Sr Hg Sr Hg Sr Hg Sr Hg Sr Hg Sr Hg Sr Hg Sr Hg Sr Hg", "substrate_atoms": 55, "positions_from_the_learned_potential_A": [[2.04, 13.37, 6.64], [0.0, 6.89, 7.2], [4.08, 14.32, 7.03], [4.08, 10.72, 7.09], [2.04, 7.88, 7.73], [4.08, 4.81, 8.33], [2.04, 13.55, 8.86], [2.04, 5.85, 8.89], [2.03, 2.08, 8.83], [4.08, 14.63, 9.41], [2.04, 11.44, 10.0], [0.0, 4.84, 10.63], [4.08, 12.51, 10.6], [4.08, 8.65, 10.58], [2.04, 5.85, 11.29], [4.08, 2.71, 11.7], [2.04, 11.43, 12.35], [2.04, 3.77, 12.35], [2.04, 15.26, 12.35], [0.0, 12.43, 12.98], [2.04, 9.34, 13.45], [4.08, 2.68, 14.08], [4.08, 10.34, 14.08], [4.08, 6.51, 14.08], [2.04, 3.68, 14.71], [4.08, 0.6, 15.18], [2.04, 9.26, 15.81], [2.04, 1.6, 15.81], [2.04, 13.09, 15.81], [0.0, 10.26, 16.44], [2.04, 7.17, 16.9], [4.08, 0.51, 17.53], [4.08, 8.17, 17.53], [4.08, 4.34, 17.53], [2.04, 1.51, 18.16], [4.08, 13.75, 18.63], [2.04, 7.09, 19.26], [2.04, 14.75, 19.26], [2.04, 10.92, 19.26], [4.08, 8.13, 19.91], [2.04, 5.01, 20.36], [0.0, 13.71, 21.0], [4.08, 6.03, 21.0], [4.08, 2.19, 21.1], [2.03, 14.72, 21.63], [0.0, 11.51, 22.03], [2.04, 5.05, 22.76], [2.04, 12.59, 22.63], [2.04, 8.78, 22.83], [4.08, 6.1, 23.34], [2.04, 3.01, 23.9], [0.01, 11.61, 24.34], [0.0, 3.95, 24.38], [0.0, 0.02, 24.74], [2.04, 12.42, 24.9], [2.05, 3.92, 36.56], [0.01, 2.01, 34.71], [2.05, 3.92, 32.68], [0.01, 1.96, 30.77], [2.05, 3.99, 28.9], [0.01, 2.41, 26.9], [2.05, 0.09, 36.56], [0.01, 13.5, 34.71], [2.05, 0.09, 32.68], [0.01, 13.62, 30.68], [2.05, 0.28, 28.52], [0.01, 13.34, 27.44], [2.05, 11.58, 36.56], [0.01, 9.67, 34.71], [2.05, 11.58, 32.68], [0.01, 9.52, 30.76], [2.05, 11.44, 28.95], [0.01, 9.76, 26.64], [2.05, 7.75, 36.56], [0.01, 5.84, 34.71], [2.05, 7.75, 32.68], [0.0, 5.97, 30.7], [2.05, 7.75, 28.51], [4.08, 5.71, 26.85]], "relaxed_positions_A": [[2.04, 13.37, 6.64], [0.0, 6.89, 7.2], [4.08, 14.32, 7.03], [4.08, 10.72, 7.09], [2.04, 7.88, 7.73], [4.08, 4.81, 8.33], [2.04, 13.55, 8.86], [2.04, 5.85, 8.89], [2.03, 2.08, 8.83], [4.08, 14.63, 9.41], [2.04, 11.44, 10.0], [0.0, 4.84, 10.63], [4.08, 12.51, 10.6], [4.08, 8.65, 10.58], [2.04, 5.85, 11.29], [4.08, 2.71, 11.7], [2.04, 11.43, 12.35], [2.04, 3.77, 12.35], [2.04, 15.26, 12.35], [0.0, 12.43, 12.98], [2.04, 9.34, 13.45], [4.08, 2.68, 14.08], [4.08, 10.34, 14.08], [4.08, 6.51, 14.08], [2.04, 3.68, 14.71], [4.08, 0.6, 15.18], [2.04, 9.26, 15.81], [2.04, 1.6, 15.81], [2.04, 13.09, 15.81], [0.0, 10.26, 16.44], [2.04, 7.17, 16.9], [4.08, 0.51, 17.53], [4.08, 8.17, 17.53], [4.08, 4.34, 17.53], [2.04, 1.51, 18.16], [4.08, 13.75, 18.63], [2.04, 7.09, 19.26], [2.04, 14.75, 19.26], [2.04, 10.92, 19.26], [4.08, 8.11, 19.91], [2.04, 5.02, 20.36], [0.0, 13.67, 21.0], [4.08, 5.99, 20.98], [4.08, 2.16, 21.1], [2.04, 14.66, 21.61], [0.0, 11.5, 22.08], [2.04, 5.0, 22.75], [2.04, 12.57, 22.65], [2.04, 8.72, 22.71], [4.08, 6.05, 23.31], [2.04, 2.97, 23.86], [0.0, 11.55, 24.41], [0.0, 3.92, 24.42], [0.0, 0.02, 24.73], [2.04, 12.46, 24.93], [2.04, 3.98, 36.46], [0.0, 2.07, 34.6], [2.04, 3.98, 32.58], [0.01, 1.96, 30.63], [2.04, 4.05, 28.89], [0.01, 2.63, 26.75], [2.04, 0.15, 36.46], [0.0, 13.56, 34.6], [2.04, 0.15, 32.58], [0.01, 13.78, 30.54], [2.04, 0.4, 28.26], [0.01, 13.35, 27.41], [2.04, 11.64, 36.46], [0.0, 9.73, 34.6], [2.04, 11.65, 32.58], [0.01, 9.57, 30.69], [2.04, 11.5, 28.94], [0.01, 9.95, 26.63], [2.04, 7.81, 36.46], [0.0, 5.9, 34.6], [2.04, 7.82, 32.58], [0.0, 6.02, 30.61], [2.04, 7.81, 28.4], [4.08, 5.76, 26.74]], "largest_force_eV_per_A": 0.074}, "notes_on_the_results": {"warnings": ["In the joined cell, through much of the slab of SrHg, some distances between neighbours have changed by about 0.3 Å beyond any strain, so it may no longer have the structure that is named."]}, "run_times": ["structure search with the learned potential PET-MAD and D3 (79 atoms): 149 s on 16 vCPUs (AMD EPYC).", "r²SCAN+rVV10 potentials and edges of a bulk crystal in our DFT code (5 atoms): 6 s on 16 vCPUs (AMD EPYC).", "HSE06 band edges of a bulk crystal in our DFT code (5 atoms): 37 s on 16 vCPUs (Intel Xeon).", "r²SCAN+rVV10 relaxation of a slab in our DFT code, 2 runs (55 to 79 atoms): 184 to 204 s each on 16 vCPUs (AMD EPYC, Intel Xeon).", "r²SCAN+rVV10 single point of a slab in our DFT code, 2 runs (55 to 79 atoms): 128 to 181 s each on 16 vCPUs (Intel Xeon).", "r²SCAN+rVV10 relaxation of a slab in our DFT code, 3 runs (24 to 79 atoms): 62 to 1,647 s each on 16 vCPUs (AMD EPYC, Intel Xeon).", "r²SCAN+rVV10 single point of a slab in our DFT code, 3 runs (24 to 79 atoms): 54 to 1,201 s each on 16 vCPUs (Intel Xeon)."]}